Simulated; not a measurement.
{"material": "P6₂22 NbGe₂(10-11) on P6₃mc AlN(11-20)", "family": "metals on semiconductors and insulators", "design": {"substrate": "AlN", "film": "NbGe2", "fit": 1}, "method": "One abrupt interface between two stoichiometric slabs in vacuum, at 0 K, with the film strained to the substrate. Indices are on the axes of each space group's standard setting. Each crystal was relaxed beforehand in r²SCAN+rVV10 in VASP. The learned potential PET-MAD ranked its faces and endings, and with D3 chose the arrangement, and but for magnetic metals and some other magnets set the film's thinning and inner displacements and each slab's far face, which DFT holds as they are. r²SCAN+rVV10 in our DFT code (PAW, 480 eV, dipole correction) relaxed up to 6 Å on each side of the interface, and the same atoms of each slab alone, for up to three pairs of endings. The values are those of the pair with the highest work of separation less the cost of its two cuts, which is the potential's less what the bare slabs gain in DFT. Band edges are those of the unstrained bulk crystals in HSE06, plus any spin–orbit shift from r²SCAN in VASP, lined up by the atoms' potentials in each slab's middle, and followed to the interface along any field there.", "check_against_measurements": {"summary": "The barriers were compared with published measurements on 249 pairs, whatever face was measured and with a pair's two barriers related by its measured gap, and were 0.45 eV off for electrons and 0.53 for holes (root mean square), with the largest misses on wide gaps. Their differences between two substrates under one metal beat predicting none, though for electrons only narrowly without the gaps of over 5 eV, but those between two metals on one substrate didn't: they were 0.44 eV off against 0.38, though 70% of those measured at 0.2 eV or more had the right sign. The works were compared with those of 62 pairs, mostly from liquid drops on ceramics or glass and then raised by 28% (the median by which the solid metals' calculated surface energies exceed their liquids' measured surface tensions), and were 0.76 J/m² too high on average, most of all on nitrides, SiC and diamond, and their differences were worse than predicting none (1.04 against 0.54 J/m²). The dipole is unchecked. Where two metals' barriers were calculated to differ by 0.65 eV or more, the measured difference was typically a third of that, so a ranking of metals is the calculation's, and may not hold in real contacts. The 25 electron barriers that were calculated at 0.6 eV or less, with 1.5 eV or more for holes, were 0.5 eV too low on average. About a fifth of the library was added after this comparison: most of its magnets, ordered alloys and semimetals, every crystal of over 24 atoms, and those with Pr, Nd or a noble gas. Eleven electron barriers with those metals, seven of them Cr's, were then 0.77 eV off, or 0.43 without Cr on BN, which was 2.2 eV too low. Three more were stopped unfinished.", "properties": {"electron barrier": {"bar": "missed, with an error in a change of substrate of 0.63 eV, against a bar of 0.40 and 1.31 for predicting no change", "least_change_taken_as_resolved": "0.65 eV"}, "hole barrier": {"bar": "missed, with an error in a change of substrate of 0.80 eV, against a bar of 0.40 and 1.71 for predicting no change", "least_change_taken_as_resolved": "0.8 eV"}}, "failed": {"a barrier's change between two metals on one substrate": "an error of 0.44 eV, against a bar of 0.40 and 0.38 for predicting no change", "work of separation": "an error in a change of 1.04 J/m², against a bar of 0.45 and 0.54 for predicting no change"}}, "known_limit": "Against measurements of liquid metals on crystals with a gap, this method's works of separation did worse than predicting no change. They are those of ideal, clean faces, and can be many times the measured ones, above all on diamond, SiC and nitrides.", "warnings": ["Nothing tests how far the two crystals would react in time, or whether this interface could be grown. Other faces, endings or oxygen contents can give very different values."], "substrate": {"formula": "AlN", "space_group": "P6_3mc", "lattice_lengths_A": [3.102, 3.102, 4.972], "face": "(11-20)", "cells_in_the_ending": 1, "outer_planes_before_relaxing": "Al₂N₂, Al₂N₂ at 1.6 Å", "on_the_relaxed_bare_face": "each element's outermost atom lies at a depth of 0.0 Å for N and 0.2 Å for Al", "hse06_gap_eV": 5.64, "r2scan_rvv10_gap_without_spin_orbit_coupling_eV": 4.88, "spin_orbit_coupling_included": false, "bare_ionisation_energy_eV": 6.84, "bare_electron_affinity_eV": 1.2}, "film": {"formula": "NbGe2", "space_group": "P6_222", "lattice_lengths_A": [4.957, 4.957, 6.768], "face": "(10-11)", "cells_in_the_ending": 1, "outer_planes_before_relaxing": "Ge, NbGe at 0.6 Å, Nb at 1.2 Å, NbGe at 1.8 Å", "on_the_relaxed_bare_face": "each element's outermost atom lies at a depth of 0.0 Å for Ge and 0.7 Å for Nb", "note": "The lattice lengths are the unstrained crystal's, and the bare levels the strained film's.", "bare_work_function_eV": 4.56}, "fit": "2 cells of NbGe₂(10-11) on 3 of AlN(11-20), with [1-210] along [0001], in 80.1 Å² and 216 atoms; the film is strained by +0.5% and +0.3% in the plane and +0.0% along its normal", "values": {"electron_barrier_eV": 2.57, "hole_barrier_eV": 3.07, "work_of_separation_J_per_m2": 1.81, "shortest_distance_across_A": 1.95, "interface_dipole_eV": 0.78}, "standard_errors": {}, "definitions": {"electron_barrier_eV": "The substrate's conduction edge less the Fermi level.", "hole_barrier_eV": "The Fermi level less the substrate's valence edge.", "work_of_separation_J_per_m2": "The energy to part the interface into two relaxed slabs, with the film still strained.", "shortest_distance_across_A": "The shortest distance between an atom of the substrate and one of the film.", "interface_dipole_eV": "How far joining raises the film's levels against the substrate's, from where a common vacuum level puts them."}, "search": ["the learned potential PET-MAD, with D3's dispersion, relaxed 48 placings of 3 pairs of endings, and has a work of separation of 1.99 J/m² for this one", "AlN ends, before relaxing and in one cell of its face, in Al₂N₂, Al₂N₂ at 1.6 Å", "NbGe₂ ends, before relaxing and in one cell of its face, in Ge, NbGe at 0.6 Å, Nb at 1.2 Å, NbGe at 1.8 Å", "NbGe₂ is chiral, and the search may have laid it in either hand"], "other_endings": ["in the same DFT with NbGe₂ ending in Ge, Ge at 0.6 Å, NbGe at 1.2 Å, Nb at 1.8 Å (the cut goes through a plane of Ge₂, and leaves it partly filled, with Ge), which ranks 0.32 J/m² behind: electron barrier 2.61 eV, hole barrier 3.03 eV, dipole +0.80 eV and work of separation 1.41 J/m², with a bare work function of 4.61 eV for NbGe₂ and Ge–N nearest across (its joined cell's furthest atom, of Ge, moved 1.62 Å; less sure, for a rearranged joined cell)", "in the same DFT with NbGe₂ ending in Ge₂, Ge at 0.6 Å, NbGe at 1.2 Å, Nb at 1.8 Å, which ranks 0.57 J/m² behind: electron barrier 2.45 eV, hole barrier 3.19 eV, dipole +1.33 eV and work of separation 1.24 J/m², with a bare work function of 4.98 eV for NbGe₂ and Ge–N nearest across (its joined cell's furthest atom, of Ge, moved 0.89 Å)"], "bonding": "shortest distance across 1.95 Å (Ge–N, the film's atom first); contacts within 1.17 times their covalent radii and 0.7 Å of both atoms' shortest: Ge–N 5.0 per nm² at 1.95–2.10 Å, Nb–N 2.5 per nm² at 2.20–2.22 Å, Ge–Al 2.5 per nm² at 2.63–2.66 Å, Nb–Al 5.0 per nm² at 2.66–2.89 Å", "structure": {"cell_A": [[4.972, 0.0, 0.0], [0.0, 16.116, 0.0], [0.0, 0.0, 46.08]], "symbols": "Al Al N N Al Al N N Al Al N N Al Al N N Al Al N N Al Al N N Al Al N N Al Al N N Al Al N N Al Al N N Al Al N N Al Al N N Al Al N N Al Al N N Al Al N N Al Al N N Al Al N N Al Al N N Al Al N N Al Al N N Al Al N N Al Al N N Al Al N N Al Al N N Al Al N N Al Al N N Al Al N N Al Al N N Al Al N N Al Al N N Al Al N N Al Al N N Al Al N N Al Al N N Al Al N N Al Al N N Ge Ge Ge Ge Nb Nb Nb Ge Ge Ge Ge Ge Ge Nb Nb Nb Ge Ge Ge Ge Ge Ge Nb Nb Nb Ge Ge Ge Ge Ge Ge Nb Nb Nb Ge Ge Ge Ge Ge Ge Nb Nb Nb Ge Ge Ge Ge Ge Ge Nb Nb Nb Ge Ge Ge Ge Ge Ge Nb Nb Nb Ge Ge Ge Ge Ge Ge Nb Nb Nb Ge Ge", "substrate_atoms": 144, "positions_from_the_learned_potential_A": [[4.87, 0.73, 6.99], [2.38, 4.64, 6.99], [3.11, 0.9, 6.82], [0.62, 4.48, 6.82], [0.0, 3.57, 8.3], [2.49, 1.8, 8.3], [3.08, 3.58, 8.34], [0.59, 1.79, 8.34], [4.96, 0.89, 9.92], [2.48, 4.48, 9.91], [3.06, 0.91, 9.9], [0.58, 4.47, 9.9], [4.96, 3.58, 11.45], [2.48, 1.79, 11.45], [3.07, 3.58, 11.45], [0.58, 1.79, 11.45], [4.96, 0.9, 13.0], [2.48, 4.48, 13.0], [3.07, 0.9, 13.0], [0.58, 4.48, 13.0], [4.96, 3.58, 14.55], [2.48, 1.79, 14.55], [3.07, 3.58, 14.55], [0.58, 1.79, 14.55], [4.96, 0.9, 16.1], [2.48, 4.48, 16.1], [3.07, 0.9, 16.1], [0.58, 4.48, 16.1], [4.96, 3.58, 17.65], [2.48, 1.79, 17.65], [3.07, 3.58, 17.65], [0.58, 1.79, 17.65], [4.96, 0.89, 19.18], [2.47, 4.48, 19.18], [3.06, 0.89, 19.2], [0.58, 4.48, 19.2], [4.95, 3.58, 20.73], [2.46, 1.79, 20.73], [3.06, 3.57, 20.72], [0.57, 1.79, 20.73], [4.93, 0.9, 22.25], [2.46, 4.47, 22.24], [3.04, 0.91, 22.32], [0.57, 4.46, 22.3], [4.94, 3.64, 23.88], [2.44, 1.82, 23.85], [3.08, 3.59, 23.76], [0.53, 1.8, 23.8], [4.87, 6.11, 6.99], [2.38, 10.01, 6.99], [3.11, 6.27, 6.82], [0.62, 9.85, 6.82], [0.0, 8.94, 8.3], [2.49, 7.18, 8.3], [3.08, 8.95, 8.34], [0.59, 7.16, 8.34], [4.96, 6.26, 9.92], [2.48, 9.85, 9.91], [3.06, 6.28, 9.9], [0.58, 9.84, 9.9], [4.96, 8.95, 11.45], [2.48, 7.17, 11.45], [3.07, 8.95, 11.45], [0.58, 7.16, 11.45], [4.96, 6.27, 13.0], [2.48, 9.85, 13.0], [3.07, 6.27, 13.0], [0.58, 9.85, 13.0], [4.96, 8.95, 14.55], [2.48, 7.16, 14.55], [3.07, 8.95, 14.55], [0.58, 7.16, 14.55], [4.96, 6.27, 16.1], [2.48, 9.85, 16.1], [3.07, 6.27, 16.1], [0.58, 9.85, 16.1], [4.96, 8.95, 17.65], [2.48, 7.16, 17.65], [3.07, 8.95, 17.65], [0.58, 7.16, 17.65], [4.96, 6.27, 19.19], [2.48, 9.85, 19.19], [3.07, 6.27, 19.19], [0.58, 9.85, 19.21], [4.96, 8.95, 20.76], [2.48, 7.17, 20.71], [3.06, 8.96, 20.75], [0.58, 7.16, 20.76], [4.97, 6.24, 22.3], [2.46, 9.87, 22.28], [3.08, 6.23, 22.24], [0.57, 9.83, 22.35], [4.96, 8.9, 23.92], [2.45, 7.14, 23.67], [3.08, 8.87, 23.72], [0.6, 7.1, 23.86], [4.87, 11.48, 6.99], [2.38, 15.38, 6.99], [3.11, 11.64, 6.82], [0.62, 15.22, 6.82], [0.0, 14.31, 8.3], [2.49, 12.55, 8.3], [3.08, 14.33, 8.34], [0.59, 12.53, 8.34], [4.96, 11.64, 9.92], [2.48, 15.23, 9.91], [3.06, 11.65, 9.9], [0.58, 15.21, 9.9], [4.96, 14.32, 11.45], [2.48, 12.54, 11.45], [3.07, 14.33, 11.45], [0.58, 12.53, 11.45], [4.96, 11.64, 13.0], [2.48, 15.22, 13.0], [3.07, 11.64, 13.0], [0.58, 15.22, 13.0], [4.96, 14.33, 14.55], [2.48, 12.53, 14.55], [3.07, 14.33, 14.55], [0.58, 12.53, 14.55], [4.96, 11.64, 16.1], [2.48, 15.22, 16.1], [3.07, 11.64, 16.1], [0.58, 15.22, 16.1], [4.96, 14.33, 17.65], [2.48, 12.53, 17.65], [3.07, 14.33, 17.65], [0.58, 12.53, 17.65], [4.96, 11.64, 19.19], [2.48, 15.22, 19.19], [3.07, 11.64, 19.21], [0.58, 15.22, 19.2], [4.96, 14.32, 20.72], [2.48, 12.54, 20.76], [3.07, 14.33, 20.76], [0.58, 12.53, 20.76], [4.96, 11.61, 22.3], [2.48, 15.25, 22.31], [3.07, 11.65, 22.35], [0.6, 15.25, 22.27], [0.0, 14.32, 23.72], [2.49, 12.61, 23.88], [3.1, 14.37, 23.85], [0.63, 12.57, 23.79], [1.24, 4.17, 39.23], [0.91, 6.81, 39.26], [2.55, 9.46, 38.68], [3.68, 6.26, 38.08], [3.72, 3.64, 37.99], [4.94, 8.59, 37.45], [1.24, 5.52, 36.74], [3.72, 10.92, 36.87], [2.48, 7.86, 36.36], [1.26, 10.14, 35.66], [3.74, 4.77, 35.62], [4.93, 7.08, 35.04], [1.19, 3.99, 34.44], [3.7, 9.35, 34.42], [2.46, 6.28, 33.83], [1.22, 11.27, 33.22], [1.19, 8.58, 33.21], [4.94, 5.53, 32.65], [3.73, 7.83, 32.03], [3.73, 10.5, 32.0], [2.46, 4.73, 31.39], [1.2, 9.72, 30.82], [1.21, 7.05, 30.82], [4.92, 3.97, 30.24], [3.71, 8.94, 29.63], [3.67, 6.28, 29.56], [4.94, 11.22, 29.03], [1.23, 5.4, 28.38], [1.26, 8.13, 28.37], [2.53, 10.53, 27.77], [3.65, 7.35, 26.9], [3.72, 4.74, 27.35], [4.97, 9.71, 26.7], [1.13, 6.6, 25.98], [2.06, 4.1, 25.42], [2.45, 9.14, 25.54], [3.73, 12.23, 39.23], [3.4, 14.87, 39.26], [0.07, 1.4, 38.68], [1.2, 14.32, 38.08], [1.24, 11.69, 37.99], [2.46, 0.54, 37.45], [3.72, 13.58, 36.74], [1.24, 2.87, 36.87], [4.96, 15.92, 36.36], [3.74, 2.08, 35.66], [1.25, 12.83, 35.62], [2.45, 15.13, 35.04], [3.68, 12.04, 34.44], [1.22, 1.29, 34.42], [4.94, 14.34, 33.83], [3.7, 3.21, 33.22], [3.67, 0.52, 33.21], [2.45, 13.59, 32.65], [1.24, 15.88, 32.03], [1.24, 2.44, 32.0], [4.94, 12.79, 31.39], [3.69, 1.66, 30.8], [3.69, 15.1, 30.82], [2.44, 12.03, 30.25], [1.21, 0.9, 29.62], [1.18, 14.34, 29.56], [2.45, 3.16, 29.01], [3.71, 13.47, 28.39], [3.74, 0.09, 28.38], [0.03, 2.39, 27.57], [1.17, 15.39, 26.79], [1.22, 12.8, 27.36], [2.45, 1.61, 26.69], [3.61, 14.58, 26.0], [4.55, 12.0, 25.43], [4.73, 0.91, 25.35]], "relaxed_positions_A": [[4.87, 0.73, 6.99], [2.38, 4.64, 6.99], [3.11, 0.9, 6.82], [0.62, 4.48, 6.82], [0.0, 3.57, 8.3], [2.49, 1.8, 8.3], [3.08, 3.58, 8.34], [0.59, 1.79, 8.34], [4.96, 0.89, 9.92], [2.48, 4.48, 9.91], [3.06, 0.91, 9.9], [0.58, 4.47, 9.9], [4.96, 3.58, 11.45], [2.48, 1.79, 11.45], [3.07, 3.58, 11.45], [0.58, 1.79, 11.45], [4.96, 0.9, 13.0], [2.48, 4.48, 13.0], [3.07, 0.9, 13.0], [0.58, 4.48, 13.0], [4.96, 3.58, 14.55], [2.48, 1.79, 14.55], [3.07, 3.58, 14.55], [0.58, 1.79, 14.55], [4.96, 0.9, 16.1], [2.48, 4.48, 16.1], [3.07, 0.9, 16.1], [0.58, 4.48, 16.1], [4.96, 3.58, 17.65], [2.48, 1.79, 17.65], [3.07, 3.58, 17.65], [0.58, 1.79, 17.65], [4.96, 0.89, 19.19], [2.47, 4.48, 19.19], [3.06, 0.89, 19.2], [0.58, 4.48, 19.2], [4.95, 3.58, 20.74], [2.46, 1.79, 20.75], [3.06, 3.57, 20.73], [0.57, 1.79, 20.73], [4.92, 0.9, 22.26], [2.47, 4.46, 22.27], [3.04, 0.91, 22.33], [0.58, 4.46, 22.3], [4.92, 3.6, 23.85], [2.44, 1.8, 23.91], [3.06, 3.58, 23.78], [0.53, 1.8, 23.77], [4.87, 6.11, 6.99], [2.38, 10.01, 6.99], [3.11, 6.27, 6.82], [0.62, 9.85, 6.82], [0.0, 8.94, 8.3], [2.49, 7.18, 8.3], [3.08, 8.95, 8.34], [0.59, 7.16, 8.34], [4.96, 6.26, 9.92], [2.48, 9.85, 9.91], [3.06, 6.28, 9.9], [0.58, 9.84, 9.9], [4.96, 8.95, 11.45], [2.48, 7.17, 11.45], [3.07, 8.95, 11.45], [0.58, 7.16, 11.45], [4.96, 6.27, 13.0], [2.48, 9.85, 13.0], [3.07, 6.27, 13.0], [0.58, 9.85, 13.0], [4.96, 8.95, 14.55], [2.48, 7.16, 14.55], [3.07, 8.95, 14.55], [0.58, 7.16, 14.55], [4.96, 6.27, 16.1], [2.48, 9.85, 16.1], [3.07, 6.27, 16.1], [0.58, 9.85, 16.1], [4.96, 8.95, 17.65], [2.48, 7.16, 17.65], [3.07, 8.95, 17.65], [0.58, 7.16, 17.65], [4.96, 6.27, 19.2], [2.48, 9.85, 19.2], [3.07, 6.27, 19.2], [0.58, 9.84, 19.22], [4.96, 8.95, 20.78], [2.48, 7.17, 20.73], [3.06, 8.96, 20.75], [0.58, 7.16, 20.76], [4.98, 6.25, 22.32], [2.46, 9.86, 22.3], [3.09, 6.22, 22.25], [0.57, 9.83, 22.36], [4.97, 8.92, 23.95], [2.48, 7.11, 23.73], [3.09, 8.86, 23.73], [0.61, 7.12, 23.86], [4.87, 11.48, 6.99], [2.38, 15.38, 6.99], [3.11, 11.64, 6.82], [0.62, 15.22, 6.82], [0.0, 14.31, 8.3], [2.49, 12.55, 8.3], [3.08, 14.33, 8.34], [0.59, 12.53, 8.34], [4.96, 11.64, 9.92], [2.48, 15.23, 9.91], [3.06, 11.65, 9.9], [0.58, 15.21, 9.9], [4.96, 14.32, 11.45], [2.48, 12.54, 11.45], [3.07, 14.33, 11.45], [0.58, 12.53, 11.45], [4.96, 11.64, 13.0], [2.48, 15.22, 13.0], [3.07, 11.64, 13.0], [0.58, 15.22, 13.0], [4.96, 14.33, 14.55], [2.48, 12.53, 14.55], [3.07, 14.33, 14.55], [0.58, 12.53, 14.55], [4.96, 11.64, 16.1], [2.48, 15.22, 16.1], [3.07, 11.64, 16.1], [0.58, 15.22, 16.1], [4.96, 14.33, 17.65], [2.48, 12.53, 17.65], [3.07, 14.33, 17.65], [0.58, 12.53, 17.65], [4.96, 11.64, 19.21], [2.48, 15.22, 19.21], [3.06, 11.65, 19.21], [0.58, 15.22, 19.2], [4.96, 14.31, 20.74], [2.48, 12.54, 20.78], [3.07, 14.33, 20.77], [0.58, 12.52, 20.77], [4.96, 11.62, 22.33], [2.49, 15.24, 22.33], [3.07, 11.65, 22.35], [0.6, 15.25, 22.27], [0.03, 14.34, 23.77], [2.48, 12.6, 23.9], [3.1, 14.36, 23.85], [0.61, 12.57, 23.82], [1.33, 4.19, 39.21], [1.0, 6.83, 39.24], [2.64, 9.48, 38.66], [3.77, 6.28, 38.05], [3.81, 3.66, 37.97], [5.03, 8.61, 37.43], [1.33, 5.54, 36.72], [3.81, 10.94, 36.85], [2.57, 7.88, 36.34], [1.35, 10.16, 35.64], [3.83, 4.79, 35.6], [5.02, 7.1, 35.02], [1.28, 4.01, 34.42], [3.79, 9.37, 34.4], [2.54, 6.3, 33.8], [1.3, 11.29, 33.2], [1.28, 8.6, 33.19], [5.03, 5.55, 32.62], [3.82, 7.85, 32.01], [3.82, 10.52, 31.98], [2.55, 4.75, 31.37], [1.29, 9.74, 30.79], [1.3, 7.06, 30.82], [5.02, 4.01, 30.25], [3.79, 8.97, 29.55], [3.76, 6.3, 29.52], [5.04, 11.29, 29.03], [1.31, 5.43, 28.35], [1.32, 8.13, 28.38], [2.58, 10.59, 27.73], [3.63, 7.4, 26.92], [3.81, 4.78, 27.28], [5.02, 9.71, 26.74], [1.09, 6.64, 25.98], [1.99, 4.06, 25.5], [2.44, 9.2, 25.53], [3.82, 12.25, 39.21], [3.49, 14.89, 39.24], [0.16, 1.42, 38.66], [1.28, 14.34, 38.05], [1.33, 11.71, 37.97], [2.55, 0.56, 37.43], [3.81, 13.6, 36.72], [1.33, 2.89, 36.85], [5.05, 15.94, 36.34], [3.83, 2.1, 35.64], [1.34, 12.85, 35.6], [2.54, 15.15, 35.02], [3.76, 12.06, 34.42], [1.31, 1.31, 34.4], [5.03, 14.36, 33.8], [3.79, 3.23, 33.2], [3.76, 0.54, 33.19], [2.54, 13.61, 32.62], [1.33, 15.9, 32.01], [1.33, 2.46, 31.98], [5.03, 12.81, 31.37], [3.78, 1.69, 30.78], [3.78, 15.11, 30.8], [2.53, 12.07, 30.24], [1.31, 0.92, 29.53], [1.28, 14.36, 29.53], [2.56, 3.24, 29.03], [3.81, 13.51, 28.35], [3.85, 0.11, 28.41], [0.07, 2.47, 27.53], [1.17, 15.44, 26.96], [1.32, 12.82, 27.28], [2.53, 1.61, 26.78], [3.55, 14.69, 25.98], [4.47, 11.99, 25.49], [4.86, 0.91, 25.39]], "largest_force_eV_per_A": 0.061}, "run_times": ["structure search with the learned potential PET-MAD and D3 (216 atoms): 618 s on 16 vCPUs (AMD EPYC).", "r²SCAN+rVV10 potentials and edges of a bulk crystal in our DFT code (4 atoms): 4 s on 16 vCPUs (AMD EPYC).", "HSE06 band edges of a bulk crystal in our DFT code (4 atoms): 8 s on 16 vCPUs (Intel Xeon).", "r²SCAN+rVV10 relaxation of a slab in our DFT code, 7 runs (72 to 216 atoms): 86 to 2,078 s each on 16 vCPUs (AMD EPYC, Intel Xeon).", "r²SCAN+rVV10 single point of a slab in our DFT code, 3 runs (216 atoms): 184 to 295 s each on 60 vCPUs (Intel Xeon).", "r²SCAN+rVV10 single point of a slab in our DFT code, 4 runs (72 to 144 atoms): 86 to 138 s each on 16 vCPUs (Intel Xeon)."]}